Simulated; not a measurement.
{"formula": "YAg2IO6", "space_group": "R-3", "property": "Bader charges", "method": {"name": "r²SCAN, with Bader's analysis of the density", "program": "our DFT code", "known_error": "In our tests on over 100 crystals, our DFT code's and VASP's mean charges of an element differed by 0.01 e in the median, and by about 0.3 e at most, in perchlorates, where our DFT code's match a calculation with all the electrons."}, "notes": ["A Bader charge is not an oxidation state: in a salt it's usually smaller, and in an alloy it also counts how the atoms share the space.", "Our own script averages the atoms' charges, and gives any maximum of the density on a bond between two like atoms of a non-metal or metalloid to those atoms.", "The values leave out spin–orbit coupling.", "The remaining notes are on the crystal's structure and ground state.", "r²SCAN puts Cu's and Ag's filled d levels too high, so such a compound's gap is typically 0.8 to 1.5 eV too narrow, and can close."], "values": {"mean_charges_e": {"Ag": 0.68, "Y": 2.31, "I": 3.69, "O": -1.23}, "mean_basin_volumes_Å3": {"Ag": 17.6, "Y": 12.2, "I": 8.2, "O": 12.4}}, "structure": {"cell": {"a": 5.653, "c": 14.097}, "sites": [["Ag", "6c", 0, 0, 0.2497], ["Y", "3a", 0, 0, 0], ["I", "3b", 0, 0, 0.5], ["O", "18f", 0.0349, 0.4313, 0.2436]], "relaxed_in": "r²SCAN", "starting_structure": "a guess, made by putting other elements into another crystal's structure, and relaxing or resizing it with learned potentials"}, "ground_state": {"method": "r²SCAN", "program": "our DFT code", "energy_above_hull_meV_per_atom": 8, "magnetic_order": "none"}, "run_times": {"this_property": ["Our DFT code, r²SCAN single point with Bader charges (10 atoms, 7×7×7 k-mesh): 18 s on 4 vCPUs (Intel Xeon)."]}}